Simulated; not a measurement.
{"reaction": "TaH3Cp2 + SiHCl → TaH2(SiH2Cl)Cp2", "what": "Insertion in the gas: SiHCl inserts into the Ta–H bond.", "abbreviations": {"Cp": "cyclopentadienyl, C5H5"}, "about": "One reaction of two uncharged molecules in the gas. The first is a precursor for atomic layer or chemical vapour deposition, a fragment of one or the product of its earlier exchanges, and the other a co-reactant, etchant, by-product or radical that it may meet. Such reactions run where doses overlap, and are only analogues of those on a surface. The reaction was listed by rule, so the same pair may react faster in another way, and its molecules may never have been made. Each is taken as a monomer, though some, such as BH3 and many of Al's, dimerise. Formulas show which atoms are joined, and no multiple bonds.", "method": {"program": "PySCF 2.15.1, in Gaussian basis sets with density fitting. Elements beyond Kr have scalar-relativistic core potentials, and lighter ones no relativity.", "search": "The learned potential OrbMol-v2 searched each molecule's shapes, conformers and spins. It sought the path from random guesses with the bonds half made, and by drawing the free molecules together, and followed each saddle down on both sides. Isomers of one complex are taken to interconvert freely.", "structures": "The lowest few forms of each molecule and the lowest path's saddles were relaxed in ωB97X-D3(BJ), in def2-TZVP with def2-SVP on C and H. So were that path's intermediates, and the reactants' complex and the deepest one where the potential binds them by over 34 kJ/mol, in one whole spin. That functional also gave the harmonic vibrations (by finite differences), the dipoles, the Mayer bond orders and the Hirshfeld charges, whose free atoms are spherical, spin-restricted Hartree–Fock ones.", "energies": "Single points on those structures in def2-TZVPD, with no counterpoise correction. ωB97M-V is the main method, and each molecule has the spin that is lowest in it. Open shells are unrestricted, and so is a singlet saddle, pair's complex or molecule with a partly filled d shell, where ωB97X-D3(BJ) finds that lower. Those states were tested for stability only in that functional, from which the others start. The d⁰ molecules of Cr, Ru and Os were tested too, unless a doubt says otherwise, but are taken as open shells only where all four functionals prefer that by 8 kJ/mol or more, since exact exchange favours it. Other singlet molecules are restricted and untested. r²SCAN has no exact exchange, and usually puts barriers too low. Spin–orbit coupling is left out, but for the levels of free O, OH and halogen atoms, which are from separate first-order PBE0 runs in our DFT code.", "thermal_terms": "Ideal gases at 1 bar, of rigid rotors with unscaled harmonic vibrations, each in one conformer. The entropy of modes under about 100 cm⁻¹ is damped by Grimme's formula. All the methods share these terms.", "rates": "Transition-state theory from the free reactants over each saddle, with Eckart's tunnelling. That is in series with their meeting, as hard spheres 5 Å across, and with the products' parting, by detailed balance with such a meeting (or for a single product, with its falling apart at kT/h). They're forward rates, in the limit of high pressure, with any complex in a steady state. An error of 10 kJ/mol changes one eightfold at 300 °C. The shared entropies' error can be tenfold too, and isn't in the spread."}, "known_errors": ["Against measurements on small molecules, ωB97M-V missed three of our five marks. Its reaction enthalpies are off by 7 kJ/mol on average (8%) in 27 cases with no transition metal, which passed, and by 20 (24%) in 14 with one, which missed. Its 16 rates of abstraction are off threefold on average, which passed. Its 12 other rates are off twentyfold, and their changes between like cases by 106%, which missed. The worst are its only two of transition metals: Ti(NMe2)4 with NH3 is ten million times too slow, for no known reason, and Fe(CO)4 with H2, which changes spin, 20,000 times too fast. Its 20 activation energies are off by 7 kJ/mol (42%), which missed. In that order CCSD(T), which lacks that Ti case, is off by 6%, 16%, elevenfold, eightfold and 21%. Four more cases have no calculated rate. Nearly all the rates are of silanes and germanes, and none is of Mo, W, Ru, Rh or Ir, nor of an exchange between centres, a silylation, an addition to an oxo or a transfer of O.", "In 47 random cases with a rate, most of them small, a separate search from other random starts gave one over ten times higher in 1 (2%), by 300,000 times, and over ten times lower in 2.", "DFT refines only the potential's lowest saddle for a stage, unless that fails. "], "molecules": {"TaH3Cp2": {"spin": "singlet", "reacting_bonds": ["Ta–H 1.77 Å, order 0.92"], "charges_e": ["Ta +0.25"], "dipole_D": 2.84, "symmetry_number": 2}, "SiHCl": {"spin": "singlet", "dipole_D": 1.05, "symmetry_number": 1}, "TaH2(SiH2Cl)Cp2": {"spin": "singlet", "reacting_bonds": ["Ta–Si 2.52 Å, order 0.95", "Si–H 1.49 Å, order 0.95"], "charges_e": ["Ta +0.24", "Si +0.14"], "dipole_D": 5.22, "symmetry_number": 1}}, "the_parted_bond_in_the_product": "Ta–H 3.44 Å, order 0.00", "reaction_enthalpy_at_298_K_kJ_mol": {"ωB97M-V": -253.1, "PW6B95-D3(BJ)": -268.6, "PBE0-D3(BJ)": -277.7, "r²SCAN-D4": -271.8, "range": "24.6 kJ/mol, 9% of their mean size", "signs": "agree"}, "of_which_zero_point_kJ_mol": 14.3, "reaction_entropy_at_298_K_J_mol_K": -184.2, "ωB97M-V_reaction_free_energy_at_1_bar_kJ_mol": {"100 °C": -184.1, "200 °C": -165.3, "300 °C": -146.6, "400 °C": -128.1}, "paths": [{"whole_spin": "singlet", "tries": 140, "path": "The lowest found. A lower one may exist.", "stages": [{"imaginary_mode_cm-1": "212i", "enthalpy_over_the_free_reactants_at_298_K_kJ_mol": {"ωB97M-V": -82.0, "PW6B95-D3(BJ)": -101.2, "PBE0-D3(BJ)": -105.6, "r²SCAN-D4": -103.8, "range": "23.6 kJ/mol, 24% of their mean size", "signs": "agree"}, "of_which_zero_point_kJ_mol": 8.8, "entropy_at_298_K_J_mol_K": -169.5, "parting": ["Ta–H 1.86 Å, order 0.45"], "forming": ["Ta–Si 2.90 Å, order 0.61", "Si–H 1.65 Å, order 0.48"], "charge_on_the_first_reactants_atoms_e": 0.39, "structure_Å": "Ta 0.00 0.00 0.00; C -1.60 1.70 0.62; H -2.15 2.27 -0.13; C -1.99 0.47 1.20; H -2.91 -0.07 0.98; C -1.00 0.09 2.15; H -1.02 -0.80 2.78; C 0.02 1.08 2.15; H 0.91 1.09 2.77; C -0.35 2.07 1.20; H 0.22 2.96 0.95; C 0.53 -1.69 -1.65; H 1.09 -1.39 -2.53; C -0.89 -1.68 -1.51; H -1.60 -1.41 -2.28; C -1.19 -2.11 -0.19; H -2.19 -2.22 0.23; C 0.03 -2.36 0.49; H 0.14 -2.70 1.52; C 1.10 -2.12 -0.42; H 2.16 -2.22 -0.22; H 0.90 1.51 -0.61; H 1.63 0.05 0.64; H -0.67 0.79 -1.40; Si 2.32 1.10 -1.35; H 2.95 2.07 -0.36; Cl 1.83 2.54 -2.88"}], "lowest_complexes_found": [{"what": "the reactants' complex", "enthalpy_over_the_free_reactants_at_298_K_kJ_mol": {"ωB97M-V": -95.0, "PW6B95-D3(BJ)": -110.5, "PBE0-D3(BJ)": -111.5, "r²SCAN-D4": -108.2, "range": "16.5 kJ/mol, 16% of their mean size", "signs": "agree"}, "entropy_at_298_K_J_mol_K": -167.1, "parting": ["Ta–H 1.83 Å, order 0.51"], "forming": ["Ta–Si 3.40 Å, order 0.26", "Si–H 1.66 Å, order 0.42"], "charge_on_the_first_reactants_atoms_e": 0.3}]}], "rates": {"°C": [100, 200, 300, 400], "log10_rate_constant_cm3_per_molecule_and_s": {"ωB97M-V": [-9.5, -9.5, -9.4, -9.5], "PW6B95-D3(BJ)": [-9.5, -9.5, -9.4, -9.4], "PBE0-D3(BJ)": [-9.5, -9.5, -9.4, -9.4], "r²SCAN-D4": [-9.5, -9.5, -9.4, -9.4], "range": [0.0, 0.0, 0.0, 0.1]}, "ωB97M-V_log10_chance_per_collision": [0.0, 0.0, 0.0, -0.1], "ωB97M-V_limited_at_300_°C_by": "the reactants' meeting, so this is only a ceiling, and the need to line up can make the real rate far lower", "ωB97M-V_tunnelling_factor_at_the_highest_saddle": [1.0, 1.0, 1.0, 1.0]}, "doubts": ["A single product has to lose its energy in collisions, so at a reactor's low pressure the rate can be far lower, or the product may fall apart in another way.", "Some of these results are doubtful; see the notes after them."], "notes_on_the_results": {"doubts": ["Its highest saddle lies below the free reactants in electronic energy, where transition-state theory overstates the rate. No barrier was sought on the way into the complex before it."]}, "run_times": ["search over shapes, conformers and spins, with the learned potential OrbMol-v2, 2 runs (3 to 24 atoms): 14 to 188 s each on 4 vCPUs (AMD EPYC).", "ωB97X-D3(BJ) relaxations and vibrations, and single points in four functionals, in PySCF (24 atoms): 2,384 s on 8 vCPUs (AMD EPYC).", "ωB97X-D3(BJ) relaxations and vibrations, and single points in four functionals, in PySCF (3 atoms): 33 s on 4 vCPUs (AMD EPYC).", "search over shapes, conformers and spins, with the learned potential OrbMol-v2 (27 atoms): 179 s on 16 vCPUs (AMD EPYC).", "ωB97X-D3(BJ) relaxations and vibrations, and single points in four functionals, in PySCF (27 atoms): 2,820 s on 16 vCPUs (AMD EPYC).", "search for a reaction's path, with the learned potential OrbMol-v2 (27 atoms): 1,575 s on 16 vCPUs (AMD EPYC).", "ωB97X-D3(BJ) saddle search and vibrations, and single points in four functionals, in PySCF (27 atoms): 2,825 s on 16 vCPUs (AMD EPYC).", "ωB97X-D3(BJ) relaxation of a complex, its vibrations, and single points in four functionals, in PySCF (27 atoms): 1,987 s on 16 vCPUs (AMD EPYC)."]}